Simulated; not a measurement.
{"film": "amorphous Sn–Zn oxide (Sn:Zn = 1:2)", "defect": "an oxygen vacancy", "series": "Oxygen vacancies in amorphous Sn–Zn oxide (Sn:Zn = 1:2), from site to site", "method": "Plane-wave PAW DFT in our DFT code, at the one k-point (¼, ¼, ¼) and at the film's own fixed lattice. r²SCAN found the structures, with the middle of a smooth cutoff at 330 eV in the searches and then at 540 eV. HSE06, DD-PBE0 and HISS are single points at those structures, at 510 eV. DD-PBE0 has 1/ε∞ = 0.269 of exact exchange, by the film's calculated ε∞, and HISS is a double range-separated hybrid. An even number of electrons was relaxed without spin, and then tested for a lower magnetic state in r²SCAN, but in the hybrids only at saddles with a narrow gap. \"HSE06, relaxed\" is no single point, but has each structure converged again in HSE06. At each charge DFT relaxed starting structures about the site, and for a full shell that stayed there a learned potential proposed more. The lowest form at the site was taken, which needn't be the lowest in the cell. Where hops were searched, it then settled, step by step, into any lower minimum that it reaches with its electrons kept, either over less than 0.2 eV or, if that minimum is no hop away, by a way no higher than its lowest hop. Values are for the settled form unless they say otherwise. A vacancy lies at that O site of the perfect film which is left over when all O are matched to those by the least movement, so it can move while trapped electrons stay on some of the same metals. An ionised one often settles at another site, and its main level then includes that move. Annealing, which wasn't done, would let an ionised one find lower sites and the glass close up further about it, and so raise its levels. Where no other start held two electrons, some moved metals or an O by 1 to 3 Å to make room for them, and how fast such a form arises is unknown. A hop moves an O or H by over 1.5 Å to another site, or changes what an H is bonded to. It keeps any trapped electrons at every minimum and saddle on its way, and in r²SCAN has a barrier back of at least 0.15 eV. Its barrier is r²SCAN's highest saddle over the start, with no zero-point energy or correction for images. Where it has several, those within 0.1 eV of that one were tested too, and some lower ones, as where its prefactor is large. Its rate adds the waiting time over any of them that lengthens the wait by a quarter or more in some method. An untested one may still be the slowest. A rate is along that one way, and counts no time in any minimum but the start. A hop's end may fall further. A single hop may be undone, so these aren't the activation energies of diffusion. Climbing-image nudged elastic bands (NEBs) ran towards the likeliest neighbouring minima. A saddle was sought at each hump, and any that converged was relaxed down both sides, until saddles, or NEBs with no hump, joined the two ends, or a few rounds had run. The lowest hops found are given, with each sort of end in turn. Rates are from harmonic transition-state theory with quantum modes and no thermal expansion, times Skodje and Truhlar's tunnelling factor for a parabolic barrier. A prefactor is one saddle's rate divided by exp(−barrier/kT), so it includes the zero-point energy, which the barrier leaves out. Every method's rate has r²SCAN's prefactor, in which any other mode within 15 cm⁻¹ of zero counts as 15. The modes are the whole cell's, at the lower cutoff. Structures and charges are r²SCAN's. A metal counts as bonded to O and to H within 2.6 and 2.35 Å for Sn and 2.5 and 2.25 Å for Zn. A bond to O is broken or made if it passes that by 0.15 Å on both sides. Coordinates are in Å from the O, the vacant site, the H or the middle of two H.", "film's_making": "The film is modelled by 6 cubic and periodic cells of 154 atoms, with no surface and no hydrogen of their own. They're fully oxidised (Sn at +4, Zn at +2), so no cation dopes them, and they have no carriers. A learned potential cooled each from a melt, at 30 K/ps from 1,900 to 700 K, at no pressure. Its cations began mixed at random, and cells so small can't show whether they would separate. 1 more of this film's cells was dropped for beginning to crystallise. r²SCAN relaxed the cells to zero pressure, though a cube keeps a shear stress, mostly of 1 to 2 GPa, and aged them: it put a vacancy (neutral, and +2) or a proton at each O, or a hydride beside each metal atom, relaxed, undid that and relaxed again, and kept forms that were over 0.04 eV lower with no O–O or metal–metal bond. A wider search can still find lower ones. A sputtered or ALD film isn't made so, and its structure may differ.", "known_errors": "A random sample of defects was repeated, across some tens of amorphous oxides of In or Sn with various other cations. At the same structures, 55 r²SCAN barriers differed in VASP by 0.04 eV (root mean square; 5% of their mean). Against the RPA at the same structures, 227 barriers differed by 14% of their mean in r²SCAN, 8% in HSE06, 7% in DD-PBE0 and 18% in HISS (root mean squares). On average r²SCAN's were 7% lower, and HISS's 7% higher. The following tests are of the same methods in amorphous In–Ga–Zn oxides, and not in this film. At 34 sites r²SCAN's search was repeated with twice the effort and another seed. Of their 50 lowest barriers, 37 stayed within 0.05 eV. The rest moved by a median of 24%, and three several-fold, mostly as the defect began in another form. At the full cutoff and with opposite finite differences, 12 hops' r²SCAN prefactors moved by 0.08 of a decade (root mean square; 20%), but the harmonic approximation itself wasn't tested. Converged again in cells eight times as large, in r²SCAN at the lower cutoff, 61 barriers moved by 0.10 eV (root mean square; 12% of their mean), and most where the defect rearranges the film widely. Nine more had saddles whose filled level lay over r²SCAN's conduction edge or within 0.3 eV of it, and at least four of those ionised. Even with their electrons kept at the defect, the nine fell by 25% on average (17% in HSE06 at those structures), and two by over 75%. ", "lab_check": "Nothing that this method gives for defects in this film has been checked against measurements. Against six measured amorphous oxides with Sn or Mg, HSE06's gaps were on average 31% too narrow, and HISS's and DD-PBE0's 12 and 15% off (root mean squares). What follows is of the same method in oxides of In, Ga and Zn alone. We found no measured barrier or rate that is known to be this defect's, so these values are unchecked. Models of films' anneals and transistors' drift that were built on like calculations have missed their tests against measurements.", "cell": {"atoms": "Sn22 Zn44 O88", "side_Å": 12.43, "film's_density_g/cm³": 5.98}, "site": "cell 3, site 112 (SnZn2), an O that was chosen at random, apart from its cell's others", "charges": [{"charge": "+2", "start": {"vacant_O_site_in_the_perfect_film": {"its_metals_(and_how_many_O_each_has)": "Zn at 1.87 Å (4 O), Zn at 1.93 Å (4 O), Sn at 1.98 Å (6 O)", "Bader_charge_e": -1.29, "electron's_potential_energy_over_the_mean_at_O_eV": -0.03}}, "search": "14 relaxations at neighbouring places, 29 NEBs and 36 saddles", "hops": [{"hop": "the vacancy moves", "saddles_on_the_way": 1, "film's_change": {"furthest_move": "Zn by 2.04 Å", "move_over_0.5_Å": "3 Zn and 1 O", "bonds_broken": "4 Zn–O", "bonds_made": "1 Sn–O and 4 Zn–O"}, "saddle": {"its_unstable_mode_moves_most": "Zn", "moving_O's_metals": "Zn at 1.81 Å (4 O), Zn at 1.93 Å (4 O), Zn at 1.98 Å (4 O)", "atoms_within_3.5_Å_of_the_moving_O_xyz": "O 0.00 0.00 0.00; Zn -1.61 0.81 0.23; Zn -0.21 -1.83 -0.57; Zn 1.37 -0.19 1.41; O 1.21 -1.48 -1.90; O 2.97 0.40 0.53; O 0.48 0.68 2.94; Sn 1.03 0.21 -2.90; O -1.11 2.91 0.68; O -1.81 -1.93 -1.79; Zn -0.76 1.98 2.44; O -3.24 0.75 -0.67; O 1.71 -2.00 2.20; O -0.55 -3.40 0.55", "imaginary_wavenumber_cm⁻¹": 45}, "end": {"metals_about_the_emptied_site": "Zn4"}, "end_over_the_start_eV": {"r²SCAN": -0.2, "HSE06": -0.24, "DD-PBE0": -0.23, "HISS": -0.15, "HSE06, relaxed": -0.25}, "barrier_eV": {"r²SCAN": 0.27, "HSE06": 0.3, "DD-PBE0": 0.32, "HISS": 0.43, "HSE06, relaxed": 0.29}, "barrier's_range_across_methods": {"eV": 0.16, "percent_of_their_mean": 49}, "zero-point_change_eV": -0.04, "rates": {"100 °C": {"prefactor_THz": 20.0, "log10_of_the_rate_per_second": {"r²SCAN": 9.6, "HSE06": 9.3, "DD-PBE0": 9.0, "HISS": 7.5, "HSE06, relaxed": 9.4}, "range_in_decades": 2.1}, "250 °C": {"prefactor_THz": 18.0, "log10_of_the_rate_per_second": {"r²SCAN": 10.6, "HSE06": 10.4, "DD-PBE0": 10.2, "HISS": 9.1, "HSE06, relaxed": 10.5}, "range_in_decades": 1.5}, "400 °C": {"prefactor_THz": 17.0, "log10_of_the_rate_per_second": {"r²SCAN": 11.2, "HSE06": 11.0, "DD-PBE0": 10.9, "HISS": 10.0, "HSE06, relaxed": 11.1}, "range_in_decades": 1.2}}}, {"hop": "the vacancy moves", "saddles_on_the_way": 2, "at_the_highest": "a rearrangement on the way", "film's_change": {"furthest_move": "O by 2.62 Å", "move_over_0.5_Å": "3 O and 7 Zn", "bonds_broken": "1 Sn–O and 7 Zn–O", "bonds_made": "1 Sn–O and 5 Zn–O"}, "saddle": {"its_unstable_mode_moves_most": "O", "moving_O's_metals": "Zn at 1.92 Å (4 O), Zn at 2.02 Å (4 O), Sn at 2.28 Å (6 O), Zn at 2.39 Å (5 O), Zn at 2.50 Å (4 O)", "atoms_within_3.5_Å_of_the_moving_O_xyz": "O 0.00 0.00 0.00; Zn -0.49 0.17 -1.85; Zn 0.79 -0.98 1.58; Sn -0.39 1.75 1.40; Zn 1.33 1.73 -0.97; Zn -0.69 -2.38 -0.26; O -0.41 0.17 2.66; O 1.72 1.73 1.41; O -0.26 2.82 -0.34; O -2.47 0.13 -1.87; Zn -2.01 -0.96 2.24; O 2.51 -1.48 1.27; O -2.42 1.76 1.08; O 0.65 1.43 -2.77; O -0.82 -2.57 1.80; Zn -3.30 0.42 -0.17; O -0.43 -1.41 -3.02; O 0.98 -3.07 -1.03", "imaginary_wavenumber_cm⁻¹": 106}, "end": {"metals_about_the_emptied_site": "SnZn3"}, "end_over_the_start_eV": {"r²SCAN": -0.52, "HSE06": -0.55, "DD-PBE0": -0.54, "HISS": -0.51, "HSE06, relaxed": -0.57}, "barrier_eV": {"r²SCAN": 0.49, "HSE06": 0.48, "DD-PBE0": 0.49, "HISS": 0.54, "HSE06, relaxed": 0.49}, "barrier's_range_across_methods": {"eV": 0.06, "percent_of_their_mean": 12}, "zero-point_change_eV": -0.03, "other_saddles_that_slow_it": [{"over_r²SCAN's_highest_eV": {"r²SCAN": -0.04, "HSE06": -0.1, "DD-PBE0": -0.11, "HISS": -0.21}, "imaginary_wavenumber_cm⁻¹": 103, "zero-point_change_eV": 0.02, "prefactor_THz": {"100 °C": 5.3, "250 °C": 6.2, "400 °C": 6.6}}], "rates": {"100 °C": {"prefactor_THz": 48.0, "log10_of_the_rate_per_second": {"r²SCAN": 6.5, "HSE06": 7.1, "DD-PBE0": 7.0, "HISS": 6.4, "HSE06, relaxed": 7.0}, "range_in_decades": 0.7}, "250 °C": {"prefactor_THz": 46.0, "log10_of_the_rate_per_second": {"r²SCAN": 8.3, "HSE06": 8.8, "DD-PBE0": 8.7, "HISS": 8.5, "HSE06, relaxed": 8.7}, "range_in_decades": 0.5}, "400 °C": {"prefactor_THz": 45.0, "log10_of_the_rate_per_second": {"r²SCAN": 9.3, "HSE06": 9.7, "DD-PBE0": 9.7, "HISS": 9.6, "HSE06, relaxed": 9.7}, "range_in_decades": 0.4}}, "notes": ["Its rates count the other saddle given too, while the barrier and the prefactor beside them are those of r²SCAN's highest alone. A height over it is from single points at both saddles, as the search left them, with spin tested only at a narrow gap. Relaxed HSE06 takes HSE06's."]}, {"hop": "the vacancy moves", "saddles_on_the_way": 1, "film's_change": {"furthest_move": "Zn by 1.89 Å", "move_over_0.5_Å": "3 Zn and 3 O", "bonds_broken": "1 Sn–O and 4 Zn–O", "bonds_made": "5 Zn–O"}, "saddle": {"its_unstable_mode_moves_most": "O", "moving_O's_metals": "Sn at 1.92 Å (5 O), Zn at 1.94 Å (4 O)", "atoms_within_3.5_Å_of_the_moving_O_xyz": "O 0.00 0.00 0.00; Sn 0.08 1.08 -1.59; Zn -1.26 -1.11 0.98; Sn 2.03 -2.02 -0.48; O -1.57 0.20 2.46; Zn -2.10 1.58 1.36; O -2.73 -1.17 -0.37; O 1.86 2.07 -1.13; O 1.44 0.08 -2.64; O 1.23 -2.48 1.20; O 1.92 1.17 2.08; Zn 0.39 0.46 3.01; O -1.49 0.80 -2.82; Zn 2.03 2.60 0.78; O 3.37 -0.64 -0.29", "imaginary_wavenumber_cm⁻¹": 156}, "end": {"metals_about_the_emptied_site": "Sn2Zn"}, "end_over_the_start_eV": {"r²SCAN": 0.06, "HSE06": 0.12, "DD-PBE0": 0.15, "HISS": 0.28, "HSE06, relaxed": 0.11}, "barrier_eV": {"r²SCAN": 0.93, "HSE06": 1.0, "DD-PBE0": 1.03, "HISS": 1.17, "HSE06, relaxed": 1.0}, "barrier's_range_across_methods": {"eV": 0.23, "percent_of_their_mean": 23}, "zero-point_change_eV": -0.06, "rates": {"100 °C": {"prefactor_THz": 220.0, "log10_of_the_rate_per_second": {"r²SCAN": 1.7, "HSE06": 0.8, "DD-PBE0": 0.4, "HISS": -1.4, "HSE06, relaxed": 0.9}, "range_in_decades": 3.1}, "250 °C": {"prefactor_THz": 190.0, "log10_of_the_rate_per_second": {"r²SCAN": 5.3, "HSE06": 4.6, "DD-PBE0": 4.4, "HISS": 3.0, "HSE06, relaxed": 4.7}, "range_in_decades": 2.2}, "400 °C": {"prefactor_THz": 180.0, "log10_of_the_rate_per_second": {"r²SCAN": 7.3, "HSE06": 6.8, "DD-PBE0": 6.5, "HISS": 5.5, "HSE06, relaxed": 6.8}, "range_in_decades": 1.7}}}]}, {"charge": "0", "start": {"vacant_O_site_in_the_perfect_film": {"its_metals_(and_how_many_O_each_has)": "Zn at 1.87 Å (4 O), Zn at 1.93 Å (4 O), Sn at 1.98 Å (6 O)", "Bader_charge_e": -1.29, "electron's_potential_energy_over_the_mean_at_O_eV": -0.03}, "trapped_electrons": {"in_a_bond_or_lone_pair_whose_level_is_mixed_with_r²SCAN's_highest_valence_state,_or_lies_under_it": "Sn with 5 O (and gains 0.60 e), Zn with 3 O (and gains 0.42 e)", "closest_of_those_metals": "Sn–Zn at 2.78 Å, against 3.49 in the perfect film"}}, "search": "15 relaxations at neighbouring places, 19 NEBs and 18 saddles", "ionising": "It can give electrons to the conduction band. In r²SCAN the lowest such way found has its top 1.59 eV over the start. That is only an upper bound, and has no rate, since the band lies well over its true edge at this k-point. That way is lower than any hop that was found at this charge, so in r²SCAN it would probably ionise first.", "hops": [{"hop": "the vacancy moves", "saddles_on_the_way": 4, "film's_change": {"furthest_move": "O by 2.83 Å", "move_over_0.5_Å": "2 O, 3 Zn and 1 Sn", "bonds_broken": "1 Sn–O and 7 Zn–O", "bonds_made": "1 Sn–O and 7 Zn–O"}, "saddle": {"its_unstable_mode_moves_most": "O", "moving_O's_metals": "Zn at 1.80 Å (4 O), Zn at 1.88 Å (4 O), Zn at 1.92 Å (4 O)", "atoms_within_3.5_Å_of_the_moving_O_xyz": "O 0.00 0.00 0.00; Zn 0.26 -0.66 1.66; Zn -1.49 0.22 -1.12; Zn 1.03 1.39 -0.84; O -0.44 1.38 -2.26; O 0.68 1.58 2.29; O -1.41 2.54 0.29; Sn 2.57 -1.10 -1.07; O -1.45 -1.51 -2.27; O -1.38 -0.12 2.78; Sn -1.41 1.77 2.13; O 1.17 -1.33 -2.70; O -0.16 -3.35 -0.24; O 1.05 -2.06 2.56; O 1.40 3.15 -0.14", "imaginary_wavenumber_cm⁻¹": 58}, "end": {"trapped_electrons": {"of_the_highest_filled_level": "Sn with 4 O has 28% (and gains 0.98 e)"}, "metals_about_the_emptied_site": "SnZn3"}, "end_over_the_start_eV": {"r²SCAN": -0.06, "HSE06": -0.15, "DD-PBE0": -0.14, "HISS": -0.14, "HSE06, relaxed": -0.2}, "barrier_eV": {"r²SCAN": 1.64, "HSE06": 1.69, "DD-PBE0": 1.73, "HISS": 1.86, "HSE06, relaxed": 1.79}, "barrier's_range_across_methods": {"eV": 0.22, "percent_of_their_mean": 13}, "zero-point_change_eV": -0.03, "rates": {"100 °C": {"prefactor_THz": 130.0, "log10_of_the_rate_per_second": {"HSE06": -8.7, "DD-PBE0": -9.3, "HISS": -11.0}, "range_in_decades": 2.3}, "250 °C": {"prefactor_THz": 140.0, "log10_of_the_rate_per_second": {"HSE06": -2.1, "DD-PBE0": -2.5, "HISS": -3.8}, "range_in_decades": 1.6}, "400 °C": {"prefactor_THz": 140.0, "log10_of_the_rate_per_second": {"HSE06": 1.5, "DD-PBE0": 1.2, "HISS": 0.2}, "range_in_decades": 1.3}}, "notes": ["At the saddle, in r²SCAN and relaxed HSE06, the highest filled level lies over the conduction edge or within 0.3 eV of it, so in a larger cell the band may take its electrons."]}], "notes": ["The search went on past any minimum in which its electrons stayed on the same two metals, or in the same lone pair of a Sn, Sb or Ge, and counted that as its own site."]}], "note_on_the_runs": "A run of rough relaxations has up to four, with the time of all and the steps of the longest.", "run_times": ["rough r²SCAN relaxations of a search, in our DFT code, 8 runs (153 atoms): 378 to 841 s each on 4 vCPUs (AMD EPYC, Intel Xeon).", "rough r²SCAN bands, with their saddles and descents, in our DFT code, 48 runs (153 atoms): 168 to 2,912 s each on 4 vCPUs (AMD EPYC, Intel Xeon).", "r²SCAN saddle search and single point, in our DFT code, 5 runs (153 atoms): 253 to 715 s each on 8 vCPUs (AMD EPYC, Intel Xeon).", "single points in HSE06, DD-PBE0, HISS, with the search for lower states, in our DFT code, 8 runs (153 atoms): 36 to 98 s each on one H100.", "HSE06 saddle search and single point, in our DFT code, 4 runs (153 atoms): 31 to 47 s each on one H100.", "r²SCAN relaxation and single point, in our DFT code, 4 runs (153 atoms): 179 to 385 s each on 8 vCPUs (AMD EPYC, Intel Xeon).", "HSE06 relaxation and single point, in our DFT code, 4 runs (153 atoms): 24 to 33 s each on one H100.", "the whole cell's rough r²SCAN force constants, by finite differences, in our DFT code, 7 runs (153 atoms): 129 to 149 s each on one H100.", "single points in r²SCAN, HSE06, DD-PBE0, HISS, with the search for lower states, in our DFT code, 2 runs (153 atoms): 38 to 60 s each on one H100."]}